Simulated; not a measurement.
{"formula": "Cu2HfS3", "space_group": "P2_1/m", "property": "Seebeck coefficient against doping and temperature", "of": {"carriers": "holes"}, "method": {"name": "Boltzmann equation at a constant relaxation time, on HSE06's bands with spin–orbit coupling, as our own script fitted them to its levels and r²SCAN's", "program": "The DFT code and BoltzTraP2 26.3.1", "known_error": "In our tests on 16 doped crystals with gaps under 1 eV in r²SCAN, it missed 66 measured coefficients by 20 μV/K in the median, and nine in ten by under 70."}, "notes": ["BoltzTraP2 interpolated the bands from 411 k-points that symmetry leaves distinct, and misses further points near the edges by about 1 meV.", "Each mass is that of one parabolic band with as many holes and the same conductivity or Seebeck coefficient.", "The values without an axis are for grains of all orientations side by side. In so low a symmetry the axes are the conductivity's principal ones, which are found anew at each doping and temperature.", "While one sign of carrier conducts, the coefficient depends on how the relaxation time changes with energy, and not on its length. The second set of values has scattering in proportion to the density of states, which in doped crystals missed measurements by more, nearly always falling short, and sometimes had the wrong sign.", "Doping only moves the Fermi level in the static crystal's bands, which is crude at 10²¹ per cm³. Phonon drag and polarons are left out, and whether the crystal can be so doped or so heated isn't calculated.", "The remaining notes are on the crystal's structure and ground state.", "r²SCAN puts Cu's and Ag's filled d levels too high, so such a compound's gap is typically 0.6 to 1.1 eV too narrow, and can close."], "caution": "Some of these results are doubtful; see the notes after them.", "structure": {"cell": {"a": 6.153, "b": 3.68, "c": 10.117, "beta": 94.22}, "sites": [["Cu", "2e", 0.0537, 0.25, 0.413], ["Cu", "2e", 0.6433, 0.25, 0.2571], ["Hf", "2e", 0.9876, 0.25, 0.8285], ["S", "2e", 0.2062, 0.25, 0.627], ["S", "2e", 0.2773, 0.25, 0.2483], ["S", "2e", 0.7803, 0.25, 0.0539]], "relaxed_in": "r²SCAN", "starting_structure": "a guess, made by putting other elements into another crystal's structure, and relaxing or resizing it with learned potentials"}, "values": {"net_doping_per_cm3": [1e+18, 1e+19, 1e+20, 1e+21], "seebeck_coefficient_microvolt_per_K": {"300 K": [469, 276, 128, 58], "600 K": [611, 415, 236, 107], "900 K": [692, 496, 306, 146]}, "seebeck_coefficient_with_scattering_by_density_of_states_microvolt_per_K": {"300 K": [394, 202, 43, 26], "600 K": [503, 306, 127, 51], "900 K": [580, 384, 197, 81]}, "seebeck_coefficient_by_axis_microvolt_per_K": {"best conducting": {"300 K": [458, 265, 114, 61], "600 K": [597, 401, 225, 110], "900 K": [682, 488, 300, 146]}, "second": {"300 K": [478, 286, 135, 48], "600 K": [609, 413, 231, 97], "900 K": [681, 484, 293, 146]}, "third": {"300 K": [513, 322, 176, 65], "600 K": [666, 469, 281, 115], "900 K": [734, 536, 340, 146]}}, "conductivity_over_relaxation_time_1e18_per_ohm_m_s": {"300 K": [0.041, 0.4, 3.3, 22], "600 K": [0.03, 0.3, 2.7, 21], "900 K": [0.025, 0.25, 2.4, 20]}, "conductivity_over_relaxation_time_by_axis_1e18_per_ohm_m_s": {"best conducting": {"300 K": [0.078, 0.76, 5.7, 33], "600 K": [0.051, 0.51, 4.5, 33], "900 K": [0.04, 0.4, 3.8, 32]}, "second": {"300 K": [0.033, 0.32, 2.8, 19], "600 K": [0.025, 0.25, 2.3, 17], "900 K": [0.02, 0.2, 1.9, 16]}, "third": {"300 K": [0.012, 0.12, 1.3, 14], "600 K": [0.014, 0.14, 1.4, 14], "900 K": [0.014, 0.14, 1.4, 13]}}, "undoped_seebeck_coefficient_microvolt_per_K": {"900 K": 21}, "undoped_seebeck_coefficient_with_scattering_by_density_of_states_microvolt_per_K": {"900 K": 163}, "undoped_seebeck_coefficient_by_axis_microvolt_per_K": {"best conducting": {"900 K": -252}, "second": {"900 K": 709}, "third": {"900 K": 918}}, "undoped_conductivity_over_relaxation_time_1e18_per_ohm_m_s": {"900 K": 0.0017}, "undoped_conductivity_over_relaxation_time_by_axis_1e18_per_ohm_m_s": {"best conducting": {"900 K": 0.0037}, "second": {"900 K": 0.00079}, "third": {"900 K": 0.00051}}, "undoped_carriers_of_each_sign_per_cm3": {"900 K": 3.4e+16}, "fermi_level_below_the_valence_band_top_eV": {"300 K": [-0.08, -0.01, 0.07, 0.23], "600 K": [-0.23, -0.11, 0.03, 0.22], "900 K": [-0.41, -0.23, -0.04, 0.19]}, "conductivity_mass_in_electron_masses": {"300 K": [0.69, 0.71, 0.87, 1.3], "600 K": [0.94, 0.95, 1.0, 1.3], "900 K": [1.1, 1.1, 1.2, 1.4]}, "seebeck_mass_in_electron_masses": {"300 K": [0.82, 0.84, 1.1, 2.0], "600 K": [1.2, 1.3, 1.4, 2.0], "900 K": [1.6, 1.6, 1.7, 2.0]}, "highest_power_factor_over_relaxation_time_1e10_W_per_m_K2_s": {"300 K": 8.1, "600 K": 25, "900 K": 43}, "doping_at_that_power_factor_per_cm3": {"300 K": 6e+20, "600 K": 9e+20, "900 K": 1e+21}, "seebeck_coefficient_at_that_power_factor_microvolt_per_K": {"300 K": 75, "600 K": 115, "900 K": 146}, "with_a_coefficient_of_at_least_100_microvolt_per_K": {"highest_power_factor_over_relaxation_time_1e10_W_per_m_K2_s": {"300 K": 6.8}, "doping_at_that_power_factor_per_cm3": {"300 K": 2e+20}, "seebeck_coefficient_at_that_power_factor_microvolt_per_K": {"300 K": 101}}, "gap_of_these_bands_eV": 1.4}, "ground_state": {"method": "r²SCAN", "program": "dft", "energy_above_hull_meV_per_atom": 0, "magnetic_order": "none"}, "notes_on_the_results": {"notes": ["The bands are r²SCAN's, corrected by a fit to HSE06's own levels at 50 k-points. Near the edges the fit misses a point that is left out of it by about 8 meV, on average.", "The bands have a gap of 1.40 eV, against a gap of 0.71 eV in r²SCAN with spin–orbit coupling.", "Within 0.3 eV of their top, the valence bands have maxima at Γ (one valley), at Γ (one valley, 0.10 eV lower) and at a point near k = (0, 0.07, 0) (2 valleys, 0.29 eV lower). Here k is in the reciprocal axes of the conventional cell. Near the valence band's top the fit misses one of HSE06's own levels by 36 meV, so a valley there may be only the fit's, and the holes' masses and coefficients may be well off. Valleys with a barrier of under 15 meV between them count as one.", "The undoped values hang on the gap, and the coefficient above all on the assumption that electrons and holes have the same relaxation time. At 900 K they hold only for a perfect crystal, since a real one's defects can outnumber so few carriers. At 300 and 600 K the gap is too wide for the sums to give them.", "The highest power factor is sought among the dopings of 10¹⁷ to 10²¹ per cm³ that give the coefficient the carriers' own sign, and leave the Fermi level within 0.5 eV of the gap. At 900 K it is still rising at one of those limits. At 300 K its coefficient is under 100 μV/K in size, so the carriers' own conduction of heat would leave a poor thermoelectric."]}, "run_times": {"this_property": ["r²SCAN+SOC single point with band energies, 9 runs (12 atoms, 80 k-points): from 14 s (bands at 8 k-points) to 40 s (bands at 84 k-points) on 16 vCPUs (AMD EPYC), summing to 4.4 min.", "Gaussian-process model of a hybrid's correction to the bands, 4 runs: 2 s each on 4 vCPUs (AMD EPYC), summing to 8 s.", "HSE06+SOC single point with band energies, 4 runs (12 atoms, 18 k-points, light settings): from 90 s (bands at 9 k-points) to 1.9 min (bands at 12 k-points) on 16 vCPUs (AMD EPYC), summing to 6.7 min.", "BoltzTraP2, band interpolation and Boltzmann transport (12 atoms, 7 bands, 411 irreducible k-points): 4 s on 4 vCPUs (AMD EPYC).", "BoltzTraP2, band interpolation and search for valleys (12 atoms, 7 bands, 411 irreducible k-points): 4 s on 4 vCPUs (AMD EPYC).", "Together these used 3.0 vCPU-hours."]}}